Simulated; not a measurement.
{"film": "amorphous SnO₂", "defect": "one H in an oxygen vacancy", "series": "Single H atoms in oxygen vacancies in amorphous SnO₂, from site to site", "method": "Plane-wave PAW DFT in our DFT code, at the one k-point (¼, ¼, ¼) and at the film's own fixed lattice. r²SCAN found the structures, with the middle of a smooth cutoff at 330 eV in the searches and then at 540 eV. HSE06, DD-PBE0 and HISS are single points at those structures, at 510 eV. DD-PBE0 has 1/ε∞ = 0.259 of exact exchange, by the film's calculated ε∞, and HISS is a double range-separated hybrid. An even number of electrons was relaxed without spin, and then tested for a lower magnetic state in r²SCAN, but in the hybrids only at saddles with a narrow gap. \"HSE06, relaxed\" is no single point, but has each structure converged again in HSE06. At each charge DFT relaxed starting structures about the site, and for a full shell that stayed there a learned potential proposed more. The lowest form at the site was taken, which needn't be the lowest in the cell. Where hops were searched, it then settled, step by step, into any lower minimum that it reaches with its electrons kept, either over less than 0.2 eV or, if that minimum is no hop away, by a way no higher than its lowest hop. Values are for the settled form unless they say otherwise. Only forms with the H on metal were searched, and a hydroxyl beside trapped electrons may lie lower, as one did by 1.1 eV in r²SCAN in a cell of amorphous SnO₂. Further electrons count as the defect's if a metal within 4.2 Å of the H has a good share of them, so their trap may be a new bond beside it. Some starts at −1 moved metals, an O or the H by 1 to 3 Å to make room for one, and how fast such a form arises is unknown. The learned potential followed up only the first round of those starts, and only where that gave a new or lower form. A hop moves an O or H by over 1.5 Å to another site, or changes what an H is bonded to. It keeps any trapped electrons at every minimum and saddle on its way, and in r²SCAN has a barrier back of at least 0.15 eV. Its barrier is r²SCAN's highest saddle over the start, with no zero-point energy or correction for images. Where it has several, those within 0.1 eV of that one were tested too, and some lower ones, as where its prefactor is large. Its rate adds the waiting time over any of them that lengthens the wait by a quarter or more in some method. An untested one may still be the slowest. A rate is along that one way, and counts no time in any minimum but the start. A hop's end may fall further. A single hop may be undone, so these aren't the activation energies of diffusion. Climbing-image nudged elastic bands (NEBs) ran towards the likeliest neighbouring minima. A saddle was sought at each hump, and any that converged was relaxed down both sides, until saddles, or NEBs with no hump, joined the two ends, or a few rounds had run. The lowest hops found are given, with each sort of end in turn. Rates are from harmonic transition-state theory with quantum modes and no thermal expansion, times Skodje and Truhlar's tunnelling factor for a parabolic barrier. A prefactor is one saddle's rate divided by exp(−barrier/kT), so it includes the zero-point energy, which the barrier leaves out. Every method's rate has r²SCAN's prefactor, in which any other mode within 15 cm⁻¹ of zero counts as 15. The modes are the whole cell's, at the lower cutoff. Structures and charges are r²SCAN's. A metal counts as bonded to O and to H within 2.6 and 2.35 Å for Sn. A bond to O is broken or made if it passes that by 0.15 Å on both sides. Coordinates are in Å from the O, the vacant site, the H or the middle of two H.", "film's_making": "The film is modelled by 6 cubic and periodic cells of 156 atoms, with no surface and no hydrogen of their own. They're fully oxidised (Sn at +4), so no cation dopes them, and they have no carriers. A learned potential cooled each from a melt, at 30 K/ps from 1,900 to 700 K, at no pressure. r²SCAN relaxed the cells to zero pressure, though a cube keeps a shear stress, mostly of 1 to 2 GPa, and aged them: it put a vacancy (neutral, and +2) or a proton at each O, or a hydride beside each metal atom, relaxed, undid that and relaxed again, and kept forms that were over 0.04 eV lower with no O–O or metal–metal bond. A wider search can still find lower ones. A sputtered or ALD film isn't made so, and its structure may differ.", "known_errors": "A random sample of defects was repeated, across some tens of amorphous oxides of In or Sn with various other cations. At the same structures, 55 r²SCAN barriers differed in VASP by 0.04 eV (root mean square; 5% of their mean). Against the RPA at the same structures, 227 barriers differed by 14% of their mean in r²SCAN, 8% in HSE06, 7% in DD-PBE0 and 18% in HISS (root mean squares). On average r²SCAN's were 7% lower, and HISS's 7% higher. The following tests are of the same methods in amorphous In–Ga–Zn oxides, and not in this film. At 34 sites r²SCAN's search was repeated with twice the effort and another seed. Of their 50 lowest barriers, 37 stayed within 0.05 eV. The rest moved by a median of 24%, and three several-fold, mostly as the defect began in another form. At the full cutoff and with opposite finite differences, 12 hops' r²SCAN prefactors moved by 0.08 of a decade (root mean square; 20%), but the harmonic approximation itself wasn't tested. Converged again in cells eight times as large, in r²SCAN at the lower cutoff, 61 barriers moved by 0.10 eV (root mean square; 12% of their mean), and most where the defect rearranges the film widely. Nine more had saddles whose filled level lay over r²SCAN's conduction edge or within 0.3 eV of it, and at least four of those ionised. Even with their electrons kept at the defect, the nine fell by 25% on average (17% in HSE06 at those structures), and two by over 75%.", "lab_check": "Nothing that this method gives for defects in this film has been checked against measurements. Against six measured amorphous oxides with Sn or Mg, HSE06's gaps were on average 31% too narrow, and HISS's and DD-PBE0's 12 and 15% off (root mean squares). What follows is of the same method in oxides of In, Ga and Zn alone. We found no measured barrier or rate that is known to be this defect's, so these values are unchecked. Models of films' anneals and transistors' drift that were built on like calculations have missed their tests against measurements.", "cell": {"atoms": "Sn52 O104", "side_Å": 12.68, "film's_density_g/cm³": 6.41}, "site": "cell 1, site 63 (Sn4), an O that was chosen at random, apart from its cell's others", "charges": [{"charge": "+1", "start": {"vacant_O_site_in_the_perfect_film": {"its_metals_(and_how_many_O_each_has)": "Sn at 2.00 Å (6 O), Sn at 2.08 Å (6 O), Sn at 2.10 Å (6 O), Sn at 2.51 Å (7 O)", "Bader_charge_e": -1.28, "electron's_potential_energy_over_the_mean_at_O_eV": -0.29}, "hydrogen_is": "H on metal", "hydrogen": [{"nearest_O_Å": 2.363, "its_metals": "Sn at 1.73 Å (5 O), Sn at 2.20 Å (5 O)", "Bader_charge_e": -0.43}]}, "search": "36 relaxations at neighbouring places, 12 NEBs and 17 saddles", "ionising": "It can give electrons to the conduction band, as it becomes a hydroxyl. In r²SCAN the lowest such way found has its top 0.70 eV over the start. That is only an upper bound, and has no rate, since the band lies well over its true edge at this k-point. That way is lower than any hop that was found at this charge, so in r²SCAN it would probably ionise first.", "hops": [{"hop": "from H on metal to a hydroxyl", "saddles_on_the_way": 1, "H_moves_Å": [2.68], "film's_change": {"furthest_move": "O by 1.06 Å", "move_over_0.5_Å": "3 O and 3 Sn", "bonds_broken": "5 Sn–O", "bonds_made": "2 Sn–O"}, "saddle": {"its_unstable_mode_moves_most": "H", "hydrogen": [{"nearest_O_Å": 1.373, "next_O_Å": 2.52, "between_those_O_Å": 2.84, "nearest_O's_metals": "Sn at 2.03 Å (5 O), Sn at 2.15 Å (6 O), Sn at 2.22 Å (5 O)", "its_metals": "Sn at 1.73 Å (4 O), Sn at 2.25 Å (5 O)", "Bader_charge_e": 0.03}], "atoms_within_3.5_Å_of_the_moving_H_xyz": "H 0.00 0.00 0.00; O 0.64 0.96 0.74; Sn -1.43 -0.43 -0.86; Sn 2.14 -0.41 0.58; O -2.18 1.15 0.53; O 2.00 -0.31 -1.52; O 0.89 -1.75 1.71; O -1.20 1.04 -2.26; O -1.65 -1.64 1.55; Sn -0.93 1.93 1.96; O -0.78 -1.48 -2.66; Sn 1.50 2.86 0.21; Sn 0.05 -3.27 0.58; O 1.50 2.45 -1.83; O 3.15 1.34 0.19; O 1.42 -2.96 -1.08", "imaginary_wavenumber_cm⁻¹": 951}, "end": {"hydrogen_is": "a hydroxyl", "hydrogen": [{"nearest_O_Å": 0.985, "next_O_Å": 1.86, "between_those_O_Å": 2.76, "nearest_O's_metals": "Sn at 2.05 Å (5 O), Sn at 2.24 Å (6 O)", "Bader_charge_e": 0.6}], "trapped_electrons": {"of_the_highest_filled_level": "Sn with 3 O has 28% (and gains 1.00 e)"}}, "end_over_the_start_eV": {"r²SCAN": 0.26, "HSE06": 0.18, "DD-PBE0": 0.2, "HISS": 0.36, "HSE06, relaxed": 0.18}, "barrier_eV": {"r²SCAN": 1.16, "HSE06": 1.18, "DD-PBE0": 1.2, "HISS": 1.36, "HSE06, relaxed": 1.17}, "barrier's_range_across_methods": {"eV": 0.2, "percent_of_their_mean": 16}, "zero-point_change_eV": -0.07, "rates": {"100 °C": {"prefactor_THz": 170.0, "log10_of_the_rate_per_second": {"r²SCAN": -1.5, "HSE06": -1.7, "DD-PBE0": -2.0, "HISS": -4.1, "HSE06, relaxed": -1.6}, "range_in_decades": 2.6, "H's_rate_over_D's": 2.5}, "250 °C": {"prefactor_THz": 89.0, "log10_of_the_rate_per_second": {"r²SCAN": 2.7, "HSE06": 2.6, "DD-PBE0": 2.4, "HISS": 0.8, "HSE06, relaxed": 2.6}, "range_in_decades": 1.9, "H's_rate_over_D's": 1.8}, "400 °C": {"prefactor_THz": 69.0, "log10_of_the_rate_per_second": {"r²SCAN": 5.1, "HSE06": 5.0, "DD-PBE0": 4.9, "HISS": 3.7, "HSE06, relaxed": 5.0}, "range_in_decades": 1.5, "H's_rate_over_D's": 1.6}}}, {"hop": "from H on metal to a hydroxyl", "saddles_on_the_way": 1, "H_moves_Å": [2.37], "film's_change": {"furthest_move": "Sn by 1.11 Å", "move_over_0.5_Å": "1 Sn and 1 O", "bonds_broken": "1 Sn–O", "bonds_made": "1 Sn–O"}, "saddle": {"its_unstable_mode_moves_most": "H", "hydrogen": [{"nearest_O_Å": 1.343, "next_O_Å": 2.29, "between_those_O_Å": 2.83, "nearest_O's_metals": "Sn at 2.09 Å (6 O), Sn at 2.20 Å (5 O), Sn at 2.27 Å (6 O)", "its_metals": "Sn at 1.86 Å (5 O), Sn at 2.30 Å (5 O)", "Bader_charge_e": 0.09}], "atoms_within_3.5_Å_of_the_moving_H_xyz": "H 0.00 0.00 0.00; O 1.24 0.17 -0.49; Sn -1.81 0.17 0.39; O 0.07 1.52 1.72; Sn 1.56 0.16 1.69; Sn 0.77 -1.37 -1.82; O -1.29 -1.07 -1.75; O -1.66 1.51 -1.19; O 0.93 -2.56 -0.16; O 0.38 -1.27 2.72; Sn -0.39 -2.82 1.51; O 1.00 2.97 -0.83; O 2.62 1.83 1.12; Sn 2.56 1.85 -1.26; O 0.60 0.04 -3.36; O -2.15 -0.97 2.49; Sn -1.47 0.61 -3.06; O 2.86 -1.21 1.60", "imaginary_wavenumber_cm⁻¹": 1185}, "end": {"hydrogen_is": "a hydroxyl", "hydrogen": [{"nearest_O_Å": 0.984, "next_O_Å": 1.9, "between_those_O_Å": 2.85, "nearest_O's_metals": "Sn at 2.07 Å (6 O), Sn at 2.11 Å (6 O)", "Bader_charge_e": 0.61}], "trapped_electrons": {"of_the_highest_filled_level": "Sn with 5 O has 22% (and gains 0.77 e), Sn with 5 O has 6% (and gains 0.19 e)", "closest_of_those_metals": "Sn–Sn at 3.14 Å, against 3.58 in the perfect film"}}, "end_over_the_start_eV": {"r²SCAN": -0.47, "HSE06": -0.4, "DD-PBE0": -0.35, "HISS": -0.03, "HSE06, relaxed": -0.46}, "barrier_eV": {"r²SCAN": 1.18, "HSE06": 1.23, "DD-PBE0": 1.26, "HISS": 1.51, "HSE06, relaxed": 1.22}, "barrier's_range_across_methods": {"eV": 0.33, "percent_of_their_mean": 26}, "zero-point_change_eV": -0.09, "rates": {"100 °C": {"prefactor_THz": 580.0, "log10_of_the_rate_per_second": {"r²SCAN": -1.2, "HSE06": -1.9, "DD-PBE0": -2.3, "HISS": -5.6, "HSE06, relaxed": -1.7}, "range_in_decades": 4.4, "H's_rate_over_D's": 3.5}, "250 °C": {"prefactor_THz": 200.0, "log10_of_the_rate_per_second": {"r²SCAN": 2.9, "HSE06": 2.4, "DD-PBE0": 2.1, "HISS": -0.3, "HSE06, relaxed": 2.6}, "range_in_decades": 3.2, "H's_rate_over_D's": 2.2}, "400 °C": {"prefactor_THz": 130.0, "log10_of_the_rate_per_second": {"r²SCAN": 5.3, "HSE06": 4.9, "DD-PBE0": 4.7, "HISS": 2.8, "HSE06, relaxed": 5.0}, "range_in_decades": 2.5, "H's_rate_over_D's": 1.8}}}]}], "note_on_the_runs": "A run of rough relaxations has up to four, with the time of all and the steps of the longest.", "run_times": ["rough r²SCAN relaxations of a search, in our DFT code, 9 runs (156 atoms): 615 to 2,456 s each on 4 vCPUs (AMD EPYC, Intel Xeon).", "rough r²SCAN bands, with their saddles and descents, in our DFT code, 12 runs (156 atoms): 1,181 to 6,275 s each on 4 vCPUs (AMD EPYC, Intel Xeon).", "r²SCAN saddle search and single point, in our DFT code, 3 runs (156 atoms): 414 to 448 s each on 8 vCPUs (Intel Xeon).", "single points in HSE06, DD-PBE0, HISS, with the search for lower states, in our DFT code, 3 runs (156 atoms): 46 to 57 s each on one H100.", "HSE06 saddle search and single point, in our DFT code, 2 runs (156 atoms): 35 to 38 s each on one H100.", "r²SCAN relaxation and single point, in our DFT code, 2 runs (156 atoms): 136 to 140 s each on 8 vCPUs (AMD EPYC).", "HSE06 relaxation and single point, in our DFT code, 2 runs (156 atoms): 388 to 432 s each on 16 vCPUs (AMD EPYC).", "the whole cell's rough r²SCAN force constants, by finite differences, in our DFT code, 2 runs (156 atoms): 154 to 167 s each on one H100.", "the whole cell's rough r²SCAN force constants, by finite differences, in our DFT code (156 atoms): 2,771 s on 16 vCPUs (AMD EPYC).", "single points in HSE06, DD-PBE0, HISS, with the search for lower states, in our DFT code (156 atoms): 1,324 s on 16 vCPUs (Intel Xeon)."]}